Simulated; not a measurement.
{"material": "WB", "structure_type": "space group I4_1/amd", "space_group": "I4_1/amd (141)", "method": "Plane-wave PAW DFT, on a perfect, fully ordered crystal. r²SCAN, PBEsol and RPBE each relaxed it at 0 K within its space group, and searched its primitive cell for a lower electronic or magnetic state. Each keeps its own lattice. The main method is r²SCAN, whose lattice and moments any further method takes, with no such search. Spin–orbit coupling is left out unless it's named. The values are thermal means at 295 K over the interpolated bands' Fermi surface, of both spins. ρλ is the resistivity times the mean free path if every state has the same path, and at equal specularity and reflection a lower one usually means that walls and grain boundaries cost less. Its mean is that of the mean conductivity. The ballistic conductance is per area of the named plane. Sheets are counted in the double-zone scheme where the space group sticks bands together. A separate HSE06 run did search for a lower state, and the doubts give its result. These values have no lab check of their own.", "conventional_cell_by_method": {"r²SCAN": {"a_A": 3.1287, "c_A": 16.8977}, "PBEsol": {"a_A": 3.1196, "c_A": 16.8646}, "RPBE": {"a_A": 3.1558, "c_A": 17.0566}}, "primitive_cell_in_r²SCAN": {"vectors_A": [[-1.5644, 1.5644, 8.4488], [1.5644, -1.5644, 8.4488], [1.5644, 1.5644, -8.4488]], "fractional_sites": [["W", 0.1969, 0.1969, 0.0], ["W", 0.9469, 0.4469, 0.5], ["W", 0.5531, 0.0531, 0.5], ["W", 0.8031, 0.8031, 0.0], ["B", 0.3438, 0.3438, 0.0], ["B", 0.0938, 0.5938, 0.5], ["B", 0.4062, 0.9062, 0.5], ["B", 0.6562, 0.6562, 0.0]]}, "by_method": {"r²SCAN": {"rho_lambda_1e-16_ohm_m2": {"along a": 9.25, "along c": 14.3, "mean": 10.5}, "ballistic_conductance_1e15_S_m2": {"(001)": 0.567, "(100)": 0.781, "(110)": 0.753, "(101)": 0.777, "(111)": 0.752, "mean over all planes": 0.715}, "area_of_both_spins_per_A2": 29.2, "mean_speed_1e5_m_s": 7.46, "states_per_eV_and_atom": 0.277}, "PBEsol": {"rho_lambda_1e-16_ohm_m2": {"along a": 9.21, "along c": 13.9, "mean": 10.4}, "ballistic_conductance_1e15_S_m2": {"(001)": 0.579, "(100)": 0.786, "(110)": 0.756, "(101)": 0.782, "(111)": 0.755, "mean over all planes": 0.722}, "area_of_both_spins_per_A2": 29.4, "mean_speed_1e5_m_s": 7.1, "states_per_eV_and_atom": 0.293}, "RPBE": {"rho_lambda_1e-16_ohm_m2": {"along a": 9.42, "along c": 14.4, "mean": 10.6}, "ballistic_conductance_1e15_S_m2": {"(001)": 0.562, "(100)": 0.768, "(110)": 0.739, "(101)": 0.764, "(111)": 0.738, "mean over all planes": 0.705}, "area_of_both_spins_per_A2": 28.7, "mean_speed_1e5_m_s": 6.85, "states_per_eV_and_atom": 0.307}, "r²SCAN with spin–orbit coupling": {"rho_lambda_1e-16_ohm_m2": {"along a": 9.63, "along c": 14.7, "mean": 10.9}, "ballistic_conductance_1e15_S_m2": {"(001)": 0.543, "(100)": 0.749, "(110)": 0.719, "(101)": 0.746, "(111)": 0.718, "mean over all planes": 0.689}, "area_of_both_spins_per_A2": 28.1, "mean_speed_1e5_m_s": 7.26, "states_per_eV_and_atom": 0.283}, "LAK": {"rho_lambda_1e-16_ohm_m2": {"along a": 9.13, "along c": 14.6, "mean": 10.4}, "ballistic_conductance_1e15_S_m2": {"(001)": 0.561, "(100)": 0.789, "(110)": 0.761, "(101)": 0.784, "(111)": 0.76, "mean over all planes": 0.719}, "area_of_both_spins_per_A2": 29.3, "mean_speed_1e5_m_s": 7.7, "states_per_eV_and_atom": 0.268}, "TASK": {"rho_lambda_1e-16_ohm_m2": {"along a": 9.3, "along c": 14.4, "mean": 10.5}, "ballistic_conductance_1e15_S_m2": {"(001)": 0.564, "(100)": 0.776, "(110)": 0.75, "(101)": 0.771, "(111)": 0.749, "mean over all planes": 0.711}, "area_of_both_spins_per_A2": 29.0, "mean_speed_1e5_m_s": 7.88, "states_per_eV_and_atom": 0.26}, "HSE06": {"rho_lambda_1e-16_ohm_m2": {"along a": 9.31, "along c": 15.1, "mean": 10.7}, "ballistic_conductance_1e15_S_m2": {"(001)": 0.545, "(100)": 0.772, "(110)": 0.747, "(101)": 0.767, "(111)": 0.746, "mean over all planes": 0.703}, "area_of_both_spins_per_A2": 28.7, "mean_speed_1e5_m_s": 8.45, "states_per_eV_and_atom": 0.236}}, "mean_rho_lambda": {"range_across_methods_as_percent_of_their_mean": 4.7, "over_copper's_in_the_same_functional": {"r²SCAN": 1.59, "PBEsol": 1.59, "RPBE": 1.54, "r²SCAN with spin–orbit coupling": 1.65, "LAK": 1.58, "TASK": 1.6, "HSE06": 1.62}}, "sheets_in_r²SCAN_at_0_K_with_at_least_1_percent_of_the_area": [{"copies": 1, "form": "open", "percent_of_the_area": 33.0, "mean_speed_1e5_m_s": 7.73}, {"copies": 1, "form": "open", "percent_of_the_area": 26.0, "mean_speed_1e5_m_s": 5.72}, {"copies": 1, "form": "open", "percent_of_the_area": 23.0, "mean_speed_1e5_m_s": 7.59}, {"copies": 1, "form": "open", "percent_of_the_area": 16.0, "mean_speed_1e5_m_s": 10.0}, {"copies": 1, "form": "closed, around holes", "percent_of_the_area": 1.2, "mean_speed_1e5_m_s": 2.06}], "percent_of_the_projected_states_within_0.1_eV_of_the_Fermi_level_in_r²SCAN": {"W s": 1, "W p": 1, "W d": 85, "B s": 1, "B p": 13}, "notes_on_the_results": {"doubts": ["In HSE06 the program warned of a possible lower state, with a gap or unpaired spins, though true metals can get that warning too. A search of the primitive cell found none."]}, "run_times": ["r²SCAN relaxation of the crystal, with a search for lower electronic states, in the DFT code (8 atoms): 356 s on 32 vCPUs (AMD EPYC).", "PBEsol relaxation of the crystal, with a search for lower electronic states, in the DFT code (8 atoms): 422 s on 32 vCPUs (Intel Xeon).", "relaxation of the crystal, with no result as it ran out of memory: 612 s on 32 vCPUs (AMD EPYC 9755).", "RPBE relaxation of the crystal, with a search for lower electronic states, in the DFT code (8 atoms): 47 s on one H100.", "r²SCAN Fermi surface, in the DFT code (8 atoms): 109 s on 16 vCPUs (Intel Xeon).", "PBEsol Fermi surface, in the DFT code (8 atoms): 42 s on 16 vCPUs (Intel Xeon 6975P-C).", "RPBE Fermi surface, in the DFT code (8 atoms): 333 s on 16 vCPUs (Intel Xeon).", "r²SCAN with spin–orbit coupling Fermi surface, in the DFT code (8 atoms): 173 s on 16 vCPUs (Intel Xeon).", "LAK Fermi surface, in the DFT code (8 atoms): 67 s on 16 vCPUs (AMD EPYC 9755).", "TASK Fermi surface, in the DFT code (8 atoms): 81 s on 16 vCPUs (Intel Xeon).", "HSE06 Fermi surface, in the DFT code (8 atoms): 577 s on 16 vCPUs (Intel Xeon).", "HSE06 Fermi surface after a search for lower electronic states, in the DFT code (8 atoms): 1,423 s on 16 vCPUs (Intel Xeon)."]}